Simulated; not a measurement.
{"material": "P2₁/m ZrSe₃(001) on Pa-3 MgSe₂(110)", "family": "junctions of semiconductors and insulators", "design": {"substrate": "MgSe2", "film": "ZrSe3", "fit": 1}, "method": "One abrupt interface between two stoichiometric slabs in vacuum, at 0 K, with the film strained to the substrate. Indices are on the axes of each space group's standard setting. Each crystal was relaxed beforehand in r²SCAN+rVV10 in VASP. The learned potential PET-MAD ranked its faces and endings, and with D3 chose the arrangement, and but for magnetic metals and some other magnets set the film's thinning and inner displacements and each slab's far face, which DFT holds as they are. r²SCAN+rVV10 in our DFT code (PAW, 480 eV, dipole correction) relaxed up to 6 Å on each side of the interface, and the same atoms of each slab alone, for up to three pairs of endings. The values are those of the pair with the highest work of separation less the cost of its two cuts, which is the potential's less what the bare slabs gain in DFT. Band edges are those of the unstrained bulk crystals in HSE06, plus any spin–orbit shift from r²SCAN in VASP, lined up by the atoms' potentials in each slab's middle, and followed to the interface along any field there.", "check_against_measurements": {"summary": "The valence offsets were compared with published measurements on 103 pairs, whatever face was measured, and the conduction offsets on 40, many of them derived from measured gaps. They were 0.91 and 0.93 eV off (root mean square). Half of the valence offsets were within 0.38 eV, but 19 missed by over 1 eV, and the worst by 3.9 eV. Sorted afterwards, those with a face that is said to be made neutral by a partly filled plane, or with a warning of a field, did no better than predicting no change, and those with a gap of over 6 eV were about 1.2 eV off. The work and the dipole are unchecked. About a fifth of the library was added after this comparison: most of its magnets, ordered alloys and semimetals, every crystal of over 24 atoms, and those with Pr, Nd or a noble gas.", "properties": {"valence offset": {"bar": "missed, with a mean error in a change of 0.92 eV, against a bar of 0.35 and 1.76 for predicting no change", "least_change_taken_as_resolved": "0.95 eV"}, "conduction offset": {"bar": "missed, with a mean error in a change of 0.70 eV, against a bar of 0.35 and 1.42 for predicting no change", "least_change_taken_as_resolved": "0.95 eV"}}}, "warnings": ["Nothing tests how far the two crystals would react in time, or whether this interface could be grown. Other faces, endings or oxygen contents can give very different values."], "substrate": {"formula": "MgSe2", "space_group": "Pa-3", "lattice_lengths_A": [6.441, 6.441, 6.441], "face": "(110)", "cells_in_the_ending": 1, "outer_planes_before_relaxing": "Se, Mg₂Se₂ at 1.0 Å, Se at 1.9 Å, Se at 2.3 Å", "on_the_relaxed_bare_face": "each element's outermost atom lies at a depth of 0.0 Å for Se and 1.3 Å for Mg", "hse06_gap_eV": 2.67, "r2scan_rvv10_gap_without_spin_orbit_coupling_eV": 2.09, "spin_orbit_coupling_included": true, "bare_ionisation_energy_eV": 6.1, "bare_electron_affinity_eV": 3.44}, "film": {"formula": "ZrSe3", "space_group": "P2_1/m", "lattice_lengths_A": [5.418, 3.761, 9.544], "face": "(001)", "cells_in_the_ending": 1, "outer_planes_before_relaxing": "Se₂, Zr at 1.7 Å, Se at 2.6 Å", "on_the_relaxed_bare_face": "each element's outermost atom lies at a depth of 0.0 Å for Se and 1.6 Å for Zr", "note": "The lattice lengths are the unstrained crystal's, and the bare levels the strained film's.", "hse06_gap_eV": 0.95, "r2scan_rvv10_gap_without_spin_orbit_coupling_eV": 0.56, "spin_orbit_coupling_included": true, "bare_ionisation_energy_eV": 5.62, "bare_electron_affinity_eV": 4.67}, "fit": "3 cells of ZrSe₃(001) on 1 of MgSe₂(110), with [1-10] along [001], in 58.7 Å² and 120 atoms; the film is strained by −1.1% and −2.9% in the plane and +1.9% along its normal", "values": {"valence_offset_eV": 0.17, "conduction_offset_eV": -1.55, "work_of_separation_J_per_m2": 0.3, "shortest_distance_across_A": 3.17, "interface_dipole_eV": -0.31, "alignment": "straddling (type I), with the lower conduction edge in ZrSe₃ and the higher valence edge in ZrSe₃"}, "standard_errors": {}, "definitions": {"valence_offset_eV": "The film's valence edge less the substrate's.", "conduction_offset_eV": "The film's conduction edge less the substrate's.", "work_of_separation_J_per_m2": "The energy to part the interface into two relaxed slabs, with the film still strained.", "shortest_distance_across_A": "The shortest distance between an atom of the substrate and one of the film.", "interface_dipole_eV": "How far joining raises the film's levels against the substrate's, from where a common vacuum level puts them."}, "search": ["the learned potential PET-MAD, with D3's dispersion, relaxed 32 placings, and has a work of separation of 0.33 J/m² for this one", "MgSe₂ ends, before relaxing and in one cell of its face, in Se, Mg₂Se₂ at 1.0 Å, Se at 1.9 Å, Se at 2.3 Å", "ZrSe₃ ends, before relaxing and in one cell of its face, in Se₂, Zr at 1.7 Å, Se at 2.6 Å"], "other_endings": [], "bonding": "shortest distance across 3.17 Å (Se–Se, the film's atom first); contacts within 1.17 times their covalent radii and 0.7 Å of both atoms' shortest: none", "structure": {"cell_A": [[6.441, 0.0, 0.0], [0.0, 9.109, 0.0], [0.0, 0.0, 60.48]], "symbols": "Se Mg Mg Se Se Se Se Mg Mg Se Se Se Se Mg Mg Se Se Se Se Mg Mg Se Se Se Se Mg Mg Se Se Se Se Mg Mg Se Se Se Se Mg Mg Se Se Se Se Mg Mg Se Se Se Se Se Zr Se Se Zr Se Se Se Se Zr Se Se Zr Se Se Se Se Zr Se Se Zr Se Se Se Se Zr Se Se Zr Se Se Se Se Zr Se Se Zr Se Se Se Se Zr Se Se Zr Se Se Se Se Zr Se Se Zr Se Se Se Se Zr Se Se Zr Se Se Se Se Zr Se Se Zr Se Se", "substrate_atoms": 48, "positions_from_the_learned_potential_A": [[5.46, 2.26, 7.37], [3.3, 6.92, 8.79], [3.25, 2.3, 8.72], [5.72, 5.9, 8.31], [0.79, 7.77, 8.37], [0.57, 2.33, 9.2], [3.97, 0.1, 9.78], [6.4, 4.6, 10.58], [0.11, 9.1, 10.62], [2.47, 5.49, 10.75], [3.92, 3.62, 10.82], [2.55, 9.11, 11.72], [5.77, 6.84, 11.99], [3.22, 2.28, 12.98], [3.22, 6.83, 12.98], [5.76, 1.31, 12.98], [0.69, 3.25, 12.98], [0.69, 6.83, 13.95], [3.91, 4.55, 14.29], [0.0, 0.0, 15.26], [0.0, 4.55, 15.26], [2.53, 0.97, 15.26], [3.91, 8.14, 15.26], [2.53, 4.55, 16.23], [5.76, 2.28, 16.56], [3.22, 6.83, 17.53], [3.22, 2.28, 17.53], [5.76, 5.86, 17.53], [0.69, 7.8, 17.53], [0.69, 2.28, 18.5], [3.91, 0.0, 18.84], [6.42, 4.58, 19.78], [0.01, 0.01, 19.82], [2.54, 5.52, 19.83], [3.91, 3.57, 19.81], [2.54, 9.1, 20.79], [5.78, 6.86, 21.06], [3.22, 2.24, 22.15], [3.33, 6.86, 22.13], [5.74, 1.29, 22.13], [0.7, 3.22, 21.98], [0.74, 6.72, 23.02], [3.92, 4.53, 23.4], [0.1, 8.96, 24.21], [0.03, 4.51, 24.14], [2.52, 0.94, 24.36], [4.0, 8.18, 24.36], [2.36, 4.73, 25.16], [1.49, 0.99, 53.1], [5.55, 2.67, 53.11], [5.67, 4.86, 51.46], [1.38, 3.34, 50.44], [4.6, 3.35, 49.46], [0.3, 1.83, 48.44], [0.37, 3.95, 46.79], [2.38, 2.75, 46.76], [4.58, 3.25, 43.49], [0.15, 2.06, 43.46], [0.21, 4.17, 41.81], [2.36, 2.65, 40.81], [5.58, 2.66, 39.81], [1.28, 1.13, 38.8], [1.35, 3.26, 37.15], [5.5, 5.1, 37.12], [5.56, 2.56, 33.85], [1.13, 1.37, 33.82], [1.19, 3.48, 32.17], [5.5, 5.01, 31.15], [0.12, 1.97, 30.17], [4.41, 3.48, 29.17], [2.33, 2.66, 27.68], [6.39, 4.33, 27.31], [3.64, 4.03, 53.1], [1.26, 5.71, 53.11], [1.38, 7.9, 51.46], [3.53, 6.38, 50.44], [0.31, 6.38, 49.46], [2.45, 4.86, 48.44], [2.52, 6.98, 46.79], [4.53, 5.79, 46.76], [0.29, 6.28, 43.49], [2.3, 5.1, 43.46], [2.36, 7.21, 41.81], [4.51, 5.69, 40.81], [1.29, 5.69, 39.81], [3.43, 4.17, 38.8], [3.49, 6.29, 37.15], [1.21, 8.13, 37.12], [1.27, 5.59, 33.85], [3.28, 4.4, 33.82], [3.34, 6.52, 32.17], [1.17, 8.03, 31.16], [2.26, 5.0, 30.17], [0.12, 6.53, 29.13], [4.49, 5.72, 27.62], [2.16, 7.38, 27.54], [5.79, 7.06, 53.1], [3.41, 8.74, 53.11], [3.52, 1.83, 51.46], [5.67, 0.31, 50.44], [2.45, 0.31, 49.46], [4.6, 7.9, 48.44], [4.66, 0.91, 46.79], [0.23, 8.83, 46.76], [2.43, 0.21, 43.49], [4.45, 8.13, 43.46], [4.51, 1.14, 41.81], [0.21, 8.72, 40.81], [3.43, 8.73, 39.81], [5.58, 7.21, 38.8], [5.64, 0.22, 37.15], [3.36, 2.06, 37.12], [3.41, 8.63, 33.85], [5.43, 7.44, 33.82], [5.49, 0.45, 32.17], [3.34, 1.96, 31.17], [4.42, 8.04, 30.16], [2.25, 0.44, 29.17], [0.22, 8.72, 27.37], [4.26, 1.31, 27.52]], "relaxed_positions_A": [[5.46, 2.26, 7.37], [3.3, 6.92, 8.79], [3.25, 2.3, 8.72], [5.72, 5.9, 8.31], [0.79, 7.77, 8.37], [0.57, 2.33, 9.2], [3.97, 0.1, 9.78], [6.4, 4.6, 10.58], [0.11, 9.1, 10.62], [2.47, 5.49, 10.75], [3.92, 3.62, 10.82], [2.55, 9.11, 11.72], [5.77, 6.84, 11.99], [3.22, 2.28, 12.98], [3.22, 6.83, 12.98], [5.76, 1.31, 12.98], [0.69, 3.25, 12.98], [0.69, 6.83, 13.95], [3.91, 4.55, 14.29], [0.0, 0.0, 15.26], [0.0, 4.55, 15.26], [2.53, 0.97, 15.26], [3.91, 8.14, 15.26], [2.53, 4.55, 16.23], [5.76, 2.28, 16.56], [3.22, 6.83, 17.53], [3.22, 2.28, 17.53], [5.76, 5.86, 17.53], [0.69, 7.8, 17.53], [0.69, 2.28, 18.5], [3.91, 0.0, 18.84], [6.44, 4.57, 19.76], [0.02, 0.0, 19.8], [2.56, 5.53, 19.85], [3.91, 3.57, 19.81], [2.55, 9.1, 20.79], [5.81, 6.84, 21.09], [3.21, 2.24, 22.14], [3.35, 6.86, 22.14], [5.74, 1.31, 22.09], [0.7, 3.22, 21.97], [0.75, 6.75, 23.04], [3.94, 4.51, 23.41], [0.07, 9.01, 24.15], [0.06, 4.52, 24.14], [2.52, 0.95, 24.4], [3.98, 8.16, 24.41], [2.4, 4.52, 25.21], [1.47, 1.0, 53.17], [5.53, 2.68, 53.17], [5.65, 4.88, 51.53], [1.36, 3.36, 50.5], [4.58, 3.36, 49.52], [0.28, 1.84, 48.5], [0.35, 3.96, 46.85], [2.36, 2.76, 46.83], [4.56, 3.26, 43.55], [0.13, 2.07, 43.53], [0.19, 4.19, 41.88], [2.34, 2.66, 40.87], [5.56, 2.67, 39.87], [1.26, 1.15, 38.86], [1.33, 3.27, 37.21], [5.48, 5.11, 37.18], [5.54, 2.57, 33.91], [1.11, 1.38, 33.89], [1.17, 3.49, 32.23], [5.48, 5.02, 31.22], [0.09, 1.97, 30.23], [4.38, 3.49, 29.24], [2.26, 2.69, 27.8], [6.36, 4.35, 27.41], [3.62, 4.04, 53.17], [1.24, 5.72, 53.17], [1.36, 7.91, 51.53], [3.51, 6.39, 50.5], [0.29, 6.39, 49.52], [2.43, 4.87, 48.5], [2.5, 7.0, 46.85], [4.51, 5.8, 46.83], [0.27, 6.29, 43.55], [2.28, 5.11, 43.53], [2.34, 7.22, 41.88], [4.49, 5.7, 40.87], [1.27, 5.7, 39.87], [3.41, 4.18, 38.86], [3.47, 6.3, 37.21], [1.19, 8.15, 37.18], [1.25, 5.6, 33.91], [3.26, 4.42, 33.89], [3.32, 6.53, 32.23], [1.16, 8.04, 31.22], [2.24, 5.02, 30.24], [0.1, 6.54, 29.2], [4.45, 5.74, 27.7], [2.13, 7.38, 27.57], [5.77, 7.08, 53.17], [3.39, 8.75, 53.17], [3.5, 1.84, 51.53], [5.65, 0.32, 50.5], [2.43, 0.32, 49.52], [4.58, 7.91, 48.5], [4.64, 0.92, 46.85], [0.21, 8.84, 46.83], [2.41, 0.22, 43.55], [4.43, 8.14, 43.53], [4.49, 1.15, 41.88], [0.19, 8.74, 40.87], [3.41, 8.74, 39.87], [5.56, 7.22, 38.86], [5.62, 0.23, 37.21], [3.34, 2.07, 37.18], [3.39, 8.64, 33.91], [5.41, 7.45, 33.89], [5.47, 0.46, 32.23], [3.32, 1.97, 31.24], [4.4, 8.06, 30.23], [2.24, 0.44, 29.23], [0.19, 8.75, 27.5], [4.21, 1.36, 27.52]], "largest_force_eV_per_A": 0.028}, "run_times": ["structure search with the learned potential PET-MAD and D3 (120 atoms): 270 s on 16 vCPUs (AMD EPYC).", "r²SCAN+rVV10 potentials and edges of a bulk crystal in our DFT code, 2 runs (8 to 12 atoms): 10 to 12 s each on 16 vCPUs (AMD EPYC, Intel Xeon).", "HSE06 band edges of a bulk crystal in our DFT code, 2 runs (8 to 12 atoms): 9 to 14 s each on 16 vCPUs (AMD EPYC).", "r²SCAN+rVV10 relaxation of a slab in our DFT code, 3 runs (48 to 120 atoms): 74 to 393 s each on 16 vCPUs (Intel Xeon).", "r²SCAN+rVV10 single point of a slab in our DFT code, 3 runs (48 to 120 atoms): 51 to 147 s each on 16 vCPUs (Intel Xeon)."]}